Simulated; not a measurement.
{"material": "Pnma Sb₂Se₃(101) on P-43m Cu₃NbS₄(110)", "family": "junctions of semiconductors and insulators", "design": {"substrate": "Cu3NbS4", "film": "Sb2Se3", "fit": 1}, "method": "One abrupt interface between two stoichiometric slabs in vacuum, at 0 K, with the film strained to the substrate. Indices are on the axes of each space group's standard setting. Each crystal was relaxed beforehand in r²SCAN+rVV10 in VASP. The learned potential PET-MAD ranked its faces and endings, and with D3 chose the arrangement, and but for magnetic metals and some other magnets set the film's thinning and inner displacements and each slab's far face, which DFT holds as they are. r²SCAN+rVV10 in our DFT code (PAW, 480 eV, dipole correction) relaxed up to 6 Å on each side of the interface, and the same atoms of each slab alone, for up to three pairs of endings. The values are those of the pair with the highest work of separation less the cost of its two cuts, which is the potential's less what the bare slabs gain in DFT. That pair's bare substrate is then looked up in a table, made once beforehand, of the slabs that this library's calculations relaxed for the same cut of that face. The lowest in the same cell and on the same k-mesh is taken, unless one on another mesh, or in a smaller cell that tiles this one, is clearly lower. Any with more paired anions is passed over. The table's slab is run as it stands, in this cell and on this k-mesh, and here it's 0.22 J/m² lower than the search's own. So the work of separation, the substrate's bare levels and the dipole are that slab's. The bare film is the search's own, and may not be its lowest. The film is then joined to that slab again, as it is wherever under 0.5 J/m² of work is left. On that build the new cell ends 0.12 J/m² above the first, so the first is reported, with none of its values from that build. The field that carries the joined cell's band edges to the interface is still fitted with the search's own slab. Band edges are those of the unstrained bulk crystals in HSE06, plus any spin–orbit shift, lined up by the atoms' potentials in each slab's middle, and followed to the interface along any field there. The spin–orbit shifts of Cu₃NbS₄ and Sb₂Se₃ are from r²SCAN in VASP.", "check_against_measurements": {"summary": "The valence offsets were compared with published measurements on 103 pairs, whatever face was measured, and the conduction offsets on 40, many of them derived from measured gaps. They were 0.91 and 0.93 eV off (root mean square). Half of the valence offsets were within 0.38 eV, but 19 missed by over 1 eV, and the worst by 3.9 eV. Sorted afterwards, those with a face that is said to be made neutral by a partly filled plane, or with a warning of a field, did no better than predicting no change, and those with a gap of over 6 eV were about 1.2 eV off. The work and the dipole are unchecked. About a fifth of the library was added after this comparison: most of its magnets, ordered alloys and semimetals, every crystal of over 24 atoms, and those with Pr, Nd or a noble gas.", "properties": {"valence offset": {"bar": "missed, with a mean error in a change of 0.92 eV, against a bar of 0.35 and 1.76 for predicting no change", "least_change_taken_as_resolved": "0.95 eV"}, "conduction offset": {"bar": "missed, with a mean error in a change of 0.70 eV, against a bar of 0.35 and 1.42 for predicting no change", "least_change_taken_as_resolved": "0.95 eV"}}}, "warnings": ["Nothing tests how far the two crystals would react in time, or whether this interface could be grown. Other faces, endings or oxygen contents can give very different values."], "caution": "Some of these results are doubtful; see the notes after them.", "substrate": {"formula": "Cu3NbS4", "space_group": "P-43m", "lattice_lengths_A": [5.448, 5.448, 5.448], "face": "(110)", "cells_in_the_ending": 1, "outer_planes_before_relaxing": "CuS, CuNbS₂ at 1.9 Å (the cut goes through a plane of Cu₂S₂, and leaves it partly filled, with CuS)", "on_the_relaxed_bare_face": "each element's outermost atom lies at a depth of 0.0 Å for S, 1.7 Å for Nb and 1.9 Å for Cu", "hse06_gap_eV": 2.58, "r2scan_rvv10_gap_without_spin_orbit_coupling_eV": 1.81, "spin_orbit_coupling_included": true, "bare_ionisation_energy_eV": 7.5, "bare_electron_affinity_eV": 4.92}, "film": {"formula": "Sb2Se3", "space_group": "Pnma", "lattice_lengths_A": [11.993, 3.991, 11.636], "face": "(101)", "cells_in_the_ending": 1, "outer_planes_before_relaxing": "Se, Se at 1.4 Å, Sb at 1.8 Å, SbSe at 2.2 Å", "on_the_relaxed_bare_face": "each element's outermost atom lies at a depth of 0.0 Å for Se and 1.7 Å for Sb", "note": "The lattice lengths are the unstrained crystal's, and the bare levels the strained film's.", "hse06_gap_eV": 1.34, "r2scan_rvv10_gap_without_spin_orbit_coupling_eV": 1.12, "spin_orbit_coupling_included": true, "bare_ionisation_energy_eV": 5.8, "bare_electron_affinity_eV": 4.46}, "fit": "2 cells of Sb₂Se₃(101) on 3 of Cu₃NbS₄(110), with [010] along [1-10], in 125.9 Å² and 240 atoms; the film is strained by −2.2% and −3.5% in the plane and +2.3% along its normal", "values": {"valence_offset_eV": -0.23, "conduction_offset_eV": -1.47, "work_of_separation_J_per_m2": 0.27, "shortest_distance_across_A": 2.31, "interface_dipole_eV": -1.93, "alignment": "staggered (type II), with the lower conduction edge in Sb₂Se₃ and the higher valence edge in Cu₃NbS₄"}, "standard_errors": {}, "definitions": {"valence_offset_eV": "The film's valence edge less the substrate's.", "conduction_offset_eV": "The film's conduction edge less the substrate's.", "work_of_separation_J_per_m2": "The energy to part the interface into two relaxed slabs, with the film still strained.", "shortest_distance_across_A": "The shortest distance between an atom of the substrate and one of the film.", "interface_dipole_eV": "How far joining raises the film's levels against the substrate's, from where a common vacuum level puts them."}, "search": ["the learned potential PET-MAD, with D3's dispersion, relaxed 32 placings, and has a work of separation of 0.51 J/m² for this one, against its own bare slabs", "Cu₃NbS₄ ends, before relaxing and in one cell of its face, in CuS, CuNbS₂ at 1.9 Å (the cut goes through a plane of Cu₂S₂, and leaves it partly filled, with CuS)", "Sb₂Se₃ ends, before relaxing and in one cell of its face, in Se, Se at 1.4 Å, Sb at 1.8 Å, SbSe at 2.2 Å"], "other_endings": [], "bonding": "shortest distance across 2.31 Å (Se–Cu, the film's atom first); contacts within 1.17 times their covalent radii and 0.7 Å of both atoms' shortest: Se–Cu 2.4 per nm² at 2.31–2.39 Å, Sb–S 0.8 per nm² at 2.82 Å", "structure": {"cell_A": [[0.0, 7.704, 0.0], [-16.343, 0.0, 0.0], [0.0, 0.0, 60.48]], "symbols": "Cu S Cu Nb S S S Cu Cu S Cu Nb S S S Cu Cu S Cu Nb S S S Cu Cu S Cu Nb S S S Cu Cu S Cu Nb S S S Cu Cu S Cu Nb S S S Cu Cu S Cu Nb S S S Cu Cu S Cu Nb S S S Cu Cu S Cu Nb S S S Cu Cu S Cu Nb S S S Cu Cu S Cu Nb S S S Cu Cu S Cu Nb S S S Cu Cu S Cu Nb S S S Cu Cu S Cu Nb S S S Cu Cu S Cu Nb S S S Cu Se Se Sb Se Sb Sb Se Sb Se Se Se Se Sb Se Sb Sb Se Sb Se Se Se Se Sb Se Sb Sb Se Sb Se Se Se Se Sb Se Sb Sb Se Sb Se Se Se Se Sb Se Sb Sb Se Sb Se Se Se Se Sb Se Sb Sb Se Sb Se Se Se Se Sb Se Sb Sb Se Sb Se Se Se Se Sb Se Sb Sb Se Sb Se Se Se Se Sb Se Sb Sb Se Sb Se Se Se Se Sb Se Sb Sb Se Sb Se Se Se Se Sb Se Sb Sb Se Sb Se Se Se Se Sb Se Sb Sb Se Sb Se Se", "substrate_atoms": 120, "positions_from_the_learned_potential_A": [[-7.93, 5.98, 7.63], [-6.72, 4.19, 7.19], [-10.88, 3.94, 9.11], [-8.16, 3.85, 9.01], [-9.5, 5.81, 9.19], [-9.54, 2.04, 9.08], [-6.86, 3.81, 10.93], [-8.23, 1.93, 10.98], [-8.13, 5.74, 11.04], [-6.84, 0.0, 11.05], [-10.9, 0.0, 12.93], [-8.17, 0.0, 12.93], [-9.51, 1.89, 12.93], [-9.51, 5.82, 12.93], [-6.84, 0.0, 14.82], [-8.17, 5.78, 14.86], [-8.17, 1.93, 14.86], [-6.84, 3.85, 14.9], [-10.9, 3.85, 16.78], [-8.17, 3.85, 16.78], [-9.51, 5.74, 16.78], [-9.51, 1.96, 16.78], [-6.84, 3.85, 18.67], [-8.17, 1.93, 18.71], [-8.17, 5.78, 18.71], [-6.84, 0.0, 18.75], [-10.9, 0.0, 20.64], [-8.17, 0.0, 20.64], [-9.51, 1.89, 20.64], [-9.51, 5.82, 20.64], [-6.85, 0.03, 22.53], [-8.18, 5.81, 22.57], [-8.26, 1.93, 22.58], [-6.92, 3.87, 22.5], [-10.84, 4.01, 24.59], [-8.1, 3.86, 24.5], [-9.39, 5.83, 24.57], [-9.52, 2.07, 24.52], [-6.55, 4.02, 26.17], [-8.02, 5.74, 26.35], [-2.48, 5.98, 7.63], [-1.27, 4.19, 7.19], [-5.44, 3.94, 9.11], [-2.71, 3.85, 9.01], [-4.05, 5.81, 9.19], [-4.09, 2.04, 9.08], [-1.41, 3.81, 10.93], [-2.78, 1.93, 10.98], [-2.68, 5.74, 11.04], [-1.39, 0.0, 11.05], [-5.45, 0.0, 12.93], [-2.72, 0.0, 12.93], [-4.06, 1.89, 12.93], [-4.06, 5.82, 12.93], [-1.39, 0.0, 14.82], [-2.72, 5.78, 14.86], [-2.72, 1.93, 14.86], [-1.39, 3.85, 14.9], [-5.45, 3.85, 16.78], [-2.72, 3.85, 16.78], [-4.06, 5.74, 16.78], [-4.06, 1.96, 16.78], [-1.39, 3.85, 18.67], [-2.72, 1.93, 18.71], [-2.72, 5.78, 18.71], [-1.39, 0.0, 18.75], [-5.45, 0.0, 20.64], [-2.72, 0.0, 20.64], [-4.06, 1.89, 20.64], [-4.06, 5.82, 20.64], [-1.37, 0.0, 22.51], [-2.65, 5.75, 22.53], [-2.7, 1.94, 22.49], [-1.35, 3.82, 22.56], [-5.39, 3.96, 24.2], [-2.71, 3.77, 24.44], [-3.9, 5.75, 24.46], [-4.13, 2.01, 24.27], [-1.32, 3.77, 26.32], [-2.66, 5.53, 26.54], [-13.38, 5.98, 7.63], [-12.17, 4.19, 7.19], [-16.33, 3.94, 9.11], [-13.61, 3.85, 9.01], [-14.94, 5.81, 9.19], [-14.98, 2.04, 9.08], [-12.31, 3.81, 10.93], [-13.68, 1.93, 10.98], [-13.58, 5.74, 11.04], [-12.28, 0.0, 11.05], [0.0, 0.0, 12.93], [-13.62, 0.0, 12.93], [-14.95, 1.89, 12.93], [-14.95, 5.82, 12.93], [-12.28, 0.0, 14.82], [-13.62, 5.78, 14.86], [-13.62, 1.93, 14.86], [-12.28, 3.85, 14.9], [0.0, 3.85, 16.78], [-13.62, 3.85, 16.78], [-14.95, 5.74, 16.78], [-14.95, 1.96, 16.78], [-12.28, 3.85, 18.67], [-13.62, 1.93, 18.71], [-13.62, 5.78, 18.71], [-12.28, 0.0, 18.75], [0.0, 0.0, 20.64], [-13.62, 0.0, 20.64], [-14.95, 1.89, 20.64], [-14.95, 5.82, 20.64], [-12.29, 0.0, 22.52], [-13.63, 5.75, 22.58], [-13.61, 1.97, 22.59], [-12.26, 3.88, 22.72], [-16.29, 3.76, 24.37], [-13.57, 3.87, 24.63], [-15.0, 5.7, 24.46], [-14.87, 1.97, 24.51], [-12.2, 4.23, 26.46], [-13.94, 5.76, 26.53], [-6.61, 6.25, 53.29], [-3.51, 0.47, 51.96], [-6.13, 0.46, 51.58], [-0.08, 0.46, 51.64], [-14.72, 6.24, 51.08], [-2.74, 6.24, 50.08], [-12.32, 0.46, 50.03], [-10.18, 6.24, 49.4], [-5.12, 6.25, 49.09], [-8.36, 0.46, 48.61], [-15.23, 6.24, 48.48], [-2.08, 0.47, 47.85], [-13.36, 0.45, 47.67], [-11.2, 6.23, 47.02], [-4.54, 0.45, 46.99], [-8.94, 0.46, 45.99], [-7.12, 6.24, 45.76], [-1.23, 6.25, 45.45], [-3.88, 6.26, 45.09], [-14.45, 6.24, 44.91], [-1.17, 0.47, 43.6], [-11.75, 0.46, 43.42], [-14.39, 0.46, 43.06], [-8.51, 0.48, 42.76], [-6.69, 6.26, 42.53], [-11.08, 6.27, 41.52], [-4.43, 0.49, 41.5], [-2.28, 6.27, 40.89], [-13.53, 6.25, 40.64], [-0.46, 0.48, 40.08], [-7.25, 6.24, 39.9], [-10.51, 0.47, 39.32], [-5.42, 0.45, 39.09], [-3.28, 6.23, 38.47], [-12.96, 0.45, 38.44], [-1.01, 0.46, 37.45], [-15.54, 6.24, 37.22], [-9.65, 6.25, 36.9], [-12.3, 6.26, 36.54], [-6.52, 6.24, 36.36], [-9.59, 0.47, 35.06], [-3.82, 0.46, 34.87], [-6.46, 0.46, 34.52], [-0.59, 0.48, 34.22], [-15.11, 6.26, 33.99], [-3.16, 6.27, 32.97], [-12.92, 0.48, 33.02], [-10.86, 6.24, 32.38], [-5.52, 6.2, 31.96], [-9.03, 0.46, 31.55], [-15.78, 6.3, 31.3], [-2.56, 0.46, 30.77], [-13.87, 0.45, 30.47], [-11.84, 6.22, 29.94], [-5.03, 0.55, 29.93], [-9.61, 0.53, 29.0], [-7.76, 6.35, 28.57], [-0.35, 6.21, 28.41], [-4.35, 6.43, 27.86], [-14.83, 0.04, 27.57], [-6.61, 2.39, 53.29], [-3.51, 4.32, 51.96], [-6.13, 4.32, 51.58], [-0.08, 4.31, 51.64], [-14.72, 2.38, 51.08], [-2.74, 2.39, 50.08], [-12.32, 4.32, 50.03], [-10.18, 2.39, 49.4], [-5.12, 2.4, 49.09], [-8.36, 4.31, 48.61], [-15.23, 2.39, 48.48], [-2.08, 4.32, 47.85], [-13.36, 4.31, 47.67], [-11.2, 2.38, 47.02], [-4.54, 4.3, 46.99], [-8.94, 4.31, 45.99], [-7.12, 2.39, 45.76], [-1.23, 2.4, 45.45], [-3.88, 2.4, 45.09], [-14.45, 2.39, 44.91], [-1.17, 4.33, 43.6], [-11.75, 4.32, 43.42], [-14.39, 4.31, 43.06], [-8.51, 4.33, 42.76], [-6.69, 2.4, 42.53], [-11.08, 2.42, 41.52], [-4.43, 4.34, 41.5], [-2.28, 2.42, 40.89], [-13.53, 2.4, 40.64], [-0.46, 4.33, 40.08], [-7.25, 2.39, 39.9], [-10.51, 4.32, 39.32], [-5.42, 4.31, 39.09], [-3.28, 2.38, 38.47], [-12.96, 4.3, 38.44], [-1.01, 4.31, 37.45], [-15.54, 2.39, 37.22], [-9.65, 2.4, 36.9], [-12.3, 2.4, 36.54], [-6.52, 2.39, 36.36], [-9.59, 4.33, 35.06], [-3.82, 4.32, 34.87], [-6.46, 4.31, 34.52], [-0.59, 4.33, 34.22], [-15.11, 2.4, 33.99], [-3.16, 2.42, 32.97], [-12.89, 4.32, 33.24], [-10.92, 2.43, 32.39], [-5.57, 2.43, 32.06], [-8.97, 4.34, 31.58], [-15.76, 2.39, 31.37], [-2.44, 4.31, 30.45], [-13.98, 4.31, 30.61], [-11.82, 2.45, 29.93], [-4.93, 4.45, 29.49], [-9.48, 4.29, 29.01], [-7.75, 2.34, 28.65], [-1.72, 2.35, 28.84], [-4.18, 2.32, 27.9], [-15.28, 4.08, 28.21]], "relaxed_positions_A": [[-7.93, 5.98, 7.63], [-6.72, 4.19, 7.19], [-10.88, 3.94, 9.11], [-8.16, 3.85, 9.01], [-9.5, 5.81, 9.19], [-9.54, 2.04, 9.08], [-6.86, 3.81, 10.93], [-8.23, 1.93, 10.98], [-8.13, 5.74, 11.04], [-6.84, 0.0, 11.05], [-10.9, 0.0, 12.93], [-8.17, 0.0, 12.93], [-9.51, 1.89, 12.93], [-9.51, 5.82, 12.93], [-6.84, 0.0, 14.82], [-8.17, 5.78, 14.86], [-8.17, 1.93, 14.86], [-6.84, 3.85, 14.9], [-10.9, 3.85, 16.78], [-8.17, 3.85, 16.78], [-9.51, 5.74, 16.78], [-9.51, 1.96, 16.78], [-6.84, 3.85, 18.67], [-8.17, 1.93, 18.71], [-8.17, 5.78, 18.71], [-6.84, 0.0, 18.75], [-10.9, 0.0, 20.64], [-8.17, 0.0, 20.64], [-9.51, 1.89, 20.64], [-9.51, 5.82, 20.64], [-6.85, 0.02, 22.53], [-8.17, 5.8, 22.57], [-8.26, 1.92, 22.58], [-6.91, 3.86, 22.49], [-10.85, 4.0, 24.58], [-8.12, 3.86, 24.48], [-9.41, 5.83, 24.55], [-9.53, 2.06, 24.52], [-6.6, 4.04, 26.17], [-8.04, 5.78, 26.32], [-2.48, 5.98, 7.63], [-1.27, 4.19, 7.19], [-5.44, 3.94, 9.11], [-2.71, 3.85, 9.01], [-4.05, 5.81, 9.19], [-4.09, 2.04, 9.08], [-1.41, 3.81, 10.93], [-2.78, 1.93, 10.98], [-2.68, 5.74, 11.04], [-1.39, 0.0, 11.05], [-5.45, 0.0, 12.93], [-2.72, 0.0, 12.93], [-4.06, 1.89, 12.93], [-4.06, 5.82, 12.93], [-1.39, 0.0, 14.82], [-2.72, 5.78, 14.86], [-2.72, 1.93, 14.86], [-1.39, 3.85, 14.9], [-5.45, 3.85, 16.78], [-2.72, 3.85, 16.78], [-4.06, 5.74, 16.78], [-4.06, 1.96, 16.78], [-1.39, 3.85, 18.67], [-2.72, 1.93, 18.71], [-2.72, 5.78, 18.71], [-1.39, 0.0, 18.75], [-5.45, 0.0, 20.64], [-2.72, 0.0, 20.64], [-4.06, 1.89, 20.64], [-4.06, 5.82, 20.64], [-1.36, -0.01, 22.51], [-2.63, 5.73, 22.51], [-2.7, 1.92, 22.5], [-1.35, 3.8, 22.56], [-5.41, 3.93, 24.21], [-2.73, 3.78, 24.43], [-3.96, 5.74, 24.39], [-4.12, 2.0, 24.29], [-1.38, 3.91, 26.34], [-2.83, 5.59, 26.44], [-13.38, 5.98, 7.63], [-12.17, 4.19, 7.19], [-16.33, 3.94, 9.11], [-13.61, 3.85, 9.01], [-14.94, 5.81, 9.19], [-14.98, 2.04, 9.08], [-12.31, 3.81, 10.93], [-13.68, 1.93, 10.98], [-13.58, 5.74, 11.04], [-12.28, 0.0, 11.05], [0.0, 0.0, 12.93], [-13.62, 0.0, 12.93], [-14.95, 1.89, 12.93], [-14.95, 5.82, 12.93], [-12.28, 0.0, 14.82], [-13.62, 5.78, 14.86], [-13.62, 1.93, 14.86], [-12.28, 3.85, 14.9], [0.0, 3.85, 16.78], [-13.62, 3.85, 16.78], [-14.95, 5.74, 16.78], [-14.95, 1.96, 16.78], [-12.28, 3.85, 18.67], [-13.62, 1.93, 18.71], [-13.62, 5.78, 18.71], [-12.28, 0.0, 18.75], [0.0, 0.0, 20.64], [-13.62, 0.0, 20.64], [-14.95, 1.89, 20.64], [-14.95, 5.82, 20.64], [-12.29, 0.0, 22.52], [-13.63, 5.75, 22.58], [-13.62, 1.97, 22.58], [-12.27, 3.88, 22.7], [-16.3, 3.79, 24.38], [-13.58, 3.86, 24.62], [-14.99, 5.71, 24.48], [-14.9, 1.98, 24.5], [-12.21, 4.21, 26.47], [-13.82, 5.84, 26.48], [-6.61, 6.25, 53.34], [-3.51, 0.47, 52.0], [-6.13, 0.47, 51.63], [-0.08, 0.47, 51.69], [-14.72, 6.24, 51.13], [-2.74, 6.25, 50.13], [-12.32, 0.47, 50.08], [-10.18, 6.25, 49.45], [-5.12, 6.25, 49.14], [-8.36, 0.47, 48.66], [-15.23, 6.24, 48.53], [-2.08, 0.47, 47.9], [-13.36, 0.46, 47.72], [-11.2, 6.24, 47.06], [-4.54, 0.46, 47.04], [-8.94, 0.47, 46.04], [-7.12, 6.25, 45.81], [-1.23, 6.26, 45.5], [-3.88, 6.26, 45.14], [-14.45, 6.25, 44.96], [-1.18, 0.48, 43.65], [-11.75, 0.47, 43.47], [-14.39, 0.47, 43.11], [-8.51, 0.48, 42.81], [-6.69, 6.26, 42.58], [-11.08, 6.28, 41.57], [-4.43, 0.5, 41.55], [-2.28, 6.28, 40.94], [-13.53, 6.26, 40.69], [-0.46, 0.49, 40.13], [-7.25, 6.24, 39.95], [-10.51, 0.48, 39.37], [-5.43, 0.46, 39.14], [-3.28, 6.24, 38.52], [-12.96, 0.46, 38.49], [-1.02, 0.47, 37.49], [-15.54, 6.25, 37.27], [-9.65, 6.26, 36.95], [-12.3, 6.26, 36.59], [-6.53, 6.25, 36.41], [-9.59, 0.48, 35.11], [-3.82, 0.47, 34.92], [-6.46, 0.47, 34.56], [-0.59, 0.48, 34.27], [-15.11, 6.26, 34.04], [-3.16, 6.28, 33.02], [-12.9, 0.46, 33.09], [-10.79, 6.24, 32.41], [-5.52, 6.2, 32.02], [-9.02, 0.48, 31.55], [-15.84, 6.3, 31.34], [-2.55, 0.47, 30.84], [-13.83, 0.44, 30.56], [-11.82, 6.23, 30.01], [-5.0, 0.55, 29.96], [-9.61, 0.53, 28.98], [-7.79, 6.34, 28.55], [-0.18, 6.27, 28.5], [-4.41, 6.45, 27.88], [-14.65, 0.04, 27.65], [-6.61, 2.4, 53.34], [-3.51, 4.33, 52.0], [-6.13, 4.32, 51.63], [-0.08, 4.32, 51.69], [-14.72, 2.39, 51.13], [-2.74, 2.4, 50.13], [-12.32, 4.32, 50.08], [-10.18, 2.39, 49.45], [-5.12, 2.4, 49.14], [-8.36, 4.32, 48.66], [-15.23, 2.39, 48.53], [-2.08, 4.33, 47.9], [-13.36, 4.31, 47.72], [-11.2, 2.39, 47.06], [-4.54, 4.31, 47.04], [-8.94, 4.32, 46.04], [-7.12, 2.4, 45.81], [-1.23, 2.41, 45.5], [-3.88, 2.41, 45.14], [-14.45, 2.39, 44.96], [-1.18, 4.33, 43.65], [-11.75, 4.32, 43.47], [-14.39, 4.32, 43.11], [-8.51, 4.34, 42.81], [-6.69, 2.41, 42.58], [-11.08, 2.43, 41.57], [-4.43, 4.35, 41.55], [-2.28, 2.42, 40.94], [-13.53, 2.4, 40.69], [-0.46, 4.34, 40.13], [-7.25, 2.39, 39.95], [-10.51, 4.33, 39.37], [-5.43, 4.31, 39.14], [-3.28, 2.39, 38.52], [-12.96, 4.31, 38.49], [-1.02, 4.32, 37.49], [-15.54, 2.4, 37.27], [-9.65, 2.41, 36.95], [-12.3, 2.41, 36.59], [-6.53, 2.39, 36.41], [-9.59, 4.33, 35.11], [-3.82, 4.32, 34.92], [-6.46, 4.32, 34.56], [-0.59, 4.34, 34.27], [-15.11, 2.41, 34.04], [-3.16, 2.43, 33.02], [-12.92, 4.34, 33.28], [-10.9, 2.43, 32.44], [-5.57, 2.43, 32.12], [-8.95, 4.33, 31.54], [-15.76, 2.38, 31.45], [-2.41, 4.33, 30.42], [-14.01, 4.3, 30.72], [-11.85, 2.46, 30.0], [-4.91, 4.44, 29.49], [-9.48, 4.28, 28.97], [-7.75, 2.33, 28.64], [-1.65, 2.45, 28.74], [-4.19, 2.34, 27.94], [-15.32, 4.02, 28.28]], "largest_force_eV_per_A": 0.035}, "notes_on_the_results": {"warnings": ["Cu₃NbS₄'s bare levels, and so the dipole, are those of its partly filled plane, and may be far from a real surface's. So may the line-up, where the crystals hardly bond.", "The joined cell has rearranged, moving an atom of Se in Sb₂Se₃ by 3.6 Å, and another search could end elsewhere.", "Alone, the slab of Cu₃NbS₄ has rearranged, moving an atom of Cu by 4.0 Å. Its bare levels are that slab's, and the work is measured against it.", "The comparison with measurements had each search's own bare slabs and joined cell, so it doesn't test a work that is found this way."]}, "run_times": ["structure search with the learned potential PET-MAD and D3 (240 atoms): 483 s on 16 vCPUs (AMD EPYC).", "r²SCAN+rVV10 potentials and edges of a bulk crystal in our DFT code, 2 runs (8 to 20 atoms): 8 to 27 s each on 16 vCPUs (AMD EPYC, Intel Xeon).", "HSE06 band edges of a bulk crystal in our DFT code, 2 runs (8 to 20 atoms): 28 to 43 s each on 16 vCPUs (AMD EPYC).", "r²SCAN+rVV10 relaxation of a slab in our DFT code, 3 runs (120 to 240 atoms): 114 to 1,200 s each on 16 vCPUs (AMD EPYC).", "r²SCAN+rVV10 single point of a slab in our DFT code (240 atoms): 334 s on 60 vCPUs (Intel Xeon).", "r²SCAN+rVV10 single point of a slab in our DFT code, 2 runs (120 atoms): 113 to 121 s each on 16 vCPUs (AMD EPYC).", "r²SCAN+rVV10 single point of the table's slab in our DFT code (120 atoms): 413 s on 16 vCPUs (Intel Xeon).", "r²SCAN+rVV10 single point of a slab in our DFT code, 2 runs (240 atoms): 330 to 487 s each on 32 vCPUs (AMD EPYC, Intel Xeon).", "r²SCAN+rVV10 single point of a slab in our DFT code, 2 runs (120 atoms): 82 to 162 s each on 16 vCPUs (AMD EPYC, Intel Xeon).", "potentials and band edges of a bulk crystal in our DFT code, in r²SCAN+rVV10, 2 runs (8 to 20 atoms): 9 to 22 s each on 16 vCPUs (Intel Xeon).", "search of a film's placings with the learned potential PET-MAD and D3 (240 atoms): 118 s on 16 vCPUs (AMD EPYC).", "r²SCAN+rVV10 relaxation of a slab in our DFT code (240 atoms): 827 s on 32 vCPUs (AMD EPYC).", "HSE06 band edges of Cu₃NbS₄, at listed points and over the zone, in our DFT code (8 atoms): 17 s on 16 vCPUs (AMD EPYC).", "HSE06 band edges of Sb₂Se₃, at listed points and over the zone, in our DFT code (20 atoms): 54 s on 16 vCPUs (Intel Xeon)."]}